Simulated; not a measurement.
{"material": "Fm-3m ErSb(100) on I-42m Zr₃GeO₈(001)", "family": "metals on semiconductors and insulators", "design": {"substrate": "Zr3GeO8", "film": "ErSb", "fit": 1}, "method": "One abrupt interface between two stoichiometric slabs in vacuum, at 0 K, with the film strained to the substrate. Indices are on the axes of each space group's standard setting. Each crystal was relaxed beforehand in r²SCAN+rVV10 in VASP. The learned potential PET-MAD ranked its faces and endings, and with D3 chose the arrangement, and but for magnetic metals and some other magnets set the film's thinning and inner displacements and each slab's far face, which DFT holds as they are. r²SCAN+rVV10 in our DFT code (PAW, 480 eV, dipole correction) relaxed up to 6 Å on each side of the interface, and the same atoms of each slab alone, for up to three pairs of endings. The values are those of the pair with the highest work of separation less the cost of its two cuts, which is the potential's less what the bare slabs gain in DFT. Band edges are those of the unstrained bulk crystals in HSE06, plus any spin–orbit shift from r²SCAN in VASP, lined up by the atoms' potentials in each slab's middle, and followed to the interface along any field there.", "check_against_measurements": {"summary": "The barriers were compared with published measurements on 249 pairs, whatever face was measured and with a pair's two barriers related by its measured gap, and were 0.45 eV off for electrons and 0.53 for holes (root mean square), with the largest misses on wide gaps. Their differences between two substrates under one metal beat predicting none, though for electrons only narrowly without the gaps of over 5 eV, but those between two metals on one substrate didn't: they were 0.44 eV off against 0.38, though 70% of those measured at 0.2 eV or more had the right sign. The works were compared with those of 62 pairs, mostly from liquid drops on ceramics or glass and then raised by 28% (the median by which the solid metals' calculated surface energies exceed their liquids' measured surface tensions), and were 0.76 J/m² too high on average, most of all on nitrides, SiC and diamond, and their differences were worse than predicting none (1.04 against 0.54 J/m²). The dipole is unchecked. Where two metals' barriers were calculated to differ by 0.65 eV or more, the measured difference was typically a third of that, so a ranking of metals is the calculation's, and may not hold in real contacts. The 25 electron barriers that were calculated at 0.6 eV or less, with 1.5 eV or more for holes, were 0.5 eV too low on average. About a fifth of the library was added after this comparison: most of its magnets, ordered alloys and semimetals, every crystal of over 24 atoms, and those with Pr, Nd or a noble gas. Eleven electron barriers with those metals, seven of them Cr's, were then 0.77 eV off, or 0.43 without Cr on BN, which was 2.2 eV too low. Three more were stopped unfinished.", "properties": {"electron barrier": {"bar": "missed, with an error in a change of substrate of 0.63 eV, against a bar of 0.40 and 1.31 for predicting no change", "least_change_taken_as_resolved": "0.65 eV"}, "hole barrier": {"bar": "missed, with an error in a change of substrate of 0.80 eV, against a bar of 0.40 and 1.71 for predicting no change", "least_change_taken_as_resolved": "0.8 eV"}}, "failed": {"a barrier's change between two metals on one substrate": "an error of 0.44 eV, against a bar of 0.40 and 0.38 for predicting no change", "work of separation": "an error in a change of 1.04 J/m², against a bar of 0.45 and 0.54 for predicting no change"}}, "known_limit": "Against measurements of liquid metals on crystals with a gap, this method's works of separation did worse than predicting no change. They are those of ideal, clean faces, and can be many times the measured ones, above all on diamond, SiC and nitrides. Where our DFT code holds a lanthanide's 4f shell in the core, it uses pslibrary's PAW files with an added f projector. That projector was set by agreement with VASP, so a repeat in VASP isn't wholly independent. Our DFT code often warns that a k-mesh, which is shifted off Γ, lacks the crystal's symmetry. For 107 bulk crystals with that warning, the HSE06 gaps were within 0.1 eV of VASP's. Its effect on the slabs is untested.", "warnings": ["The 4f electrons of Er are held in the core, as for a trivalent atom, by pslibrary's PAW files with an added f projector that was set by agreement with VASP.", "Nothing tests how far the two crystals would react in time, or whether this interface could be grown. Other faces, endings or oxygen contents can give very different values."], "caution": "Some of these results are doubtful; see the notes after them.", "substrate": {"formula": "Zr3GeO8", "space_group": "I-42m", "lattice_lengths_A": [5.009, 5.009, 10.454], "face": "(001)", "cells_in_the_ending": 1, "outer_planes_before_relaxing": "O₂, ZrGe at 0.9 Å, O₂ at 1.9 Å, O₂ at 2.6 Å", "on_the_relaxed_bare_face": "each element's outermost atom lies at a depth of 0.0 Å for O, 0.7 Å for Ge and 0.9 Å for Zr", "hse06_gap_eV": 5.72, "r2scan_rvv10_gap_without_spin_orbit_coupling_eV": 4.58, "spin_orbit_coupling_included": true, "bare_ionisation_energy_eV": 8.66, "bare_electron_affinity_eV": 2.94}, "film": {"formula": "ErSb", "space_group": "Fm-3m", "lattice_lengths_A": [6.12, 6.12, 6.12], "face": "(100)", "cells_in_the_ending": 1, "outer_planes_before_relaxing": "ErSb, ErSb at 3.1 Å", "on_the_relaxed_bare_face": "each element's outermost atom lies at a depth of 0.0 Å for Sb and 0.2 Å for Er", "note": "The lattice lengths are the unstrained crystal's, and the bare levels the strained film's.", "bare_work_function_eV": 4.13}, "fit": "5 cells of ErSb(100) on 4 of Zr₃GeO₈(001), with [031] along [100], in 100.4 Å² and 232 atoms; the film is strained by +3.5% and +3.5% in the plane and −0.8% along its normal", "values": {"electron_barrier_eV": 1.36, "hole_barrier_eV": 4.35, "work_of_separation_J_per_m2": 1.28, "shortest_distance_across_A": 2.03, "interface_dipole_eV": -0.18}, "standard_errors": {"electron_barrier_eV": 0.1, "hole_barrier_eV": 0.1, "interface_dipole_eV": 0.1}, "definitions": {"electron_barrier_eV": "The substrate's conduction edge less the Fermi level.", "hole_barrier_eV": "The Fermi level less the substrate's valence edge.", "work_of_separation_J_per_m2": "The energy to part the interface into two relaxed slabs, with the film still strained.", "shortest_distance_across_A": "The shortest distance between an atom of the substrate and one of the film.", "interface_dipole_eV": "How far joining raises the film's levels against the substrate's, from where a common vacuum level puts them.", "standard_errors": "Rough allowances for tied endings, a field in a slab, charge in r²SCAN's bands or a semimetal's gap on the k-mesh. They aren't statistical, and leave out the method's own error."}, "search": ["the learned potential PET-MAD, with D3's dispersion, relaxed 32 placings of 2 pairs of endings, and has a work of separation of 1.22 J/m² for this one", "Zr₃GeO₈ ends, before relaxing and in one cell of its face, in O₂, ZrGe at 0.9 Å, O₂ at 1.9 Å, O₂ at 2.6 Å", "ErSb ends, before relaxing and in one cell of its face, in ErSb, ErSb at 3.1 Å", "the potential has no spin, and was given Y in place of Er"], "other_endings": ["in the same DFT with Zr₃GeO₈ ending in O₂, Zr₂ at 1.0 Å, O₂ at 1.9 Å, O₂ at 2.6 Å, which ranks 0.30 J/m² behind: electron barrier 1.01 eV, hole barrier 4.70 eV, dipole +0.08 eV and work of separation 0.97 J/m², with a bare ionisation energy of 8.75 eV for Zr₃GeO₈ and Er–O nearest across (its joined cell's furthest atom, of O, moved 1.04 Å)"], "bonding": "shortest distance across 2.03 Å (Er–O, the film's atom first); contacts within 1.17 times their covalent radii and 0.7 Å of both atoms' shortest: Er–O 8.0 per nm² at 2.03–2.42 Å, Sb–Ge 1.0 per nm² at 2.61 Å, Sb–Zr 2.0 per nm² at 3.23–3.50 Å", "structure": {"cell_A": [[10.018, 0.0, 0.0], [0.0, 10.018, 0.0], [0.0, 0.0, 46.08]], "symbols": "O O Zr Zr O O O O Zr Ge O O O O Zr Zr O O O O Zr Ge O O O O Zr Zr O O O O Zr Ge O O O O Zr Zr O O O O Zr Ge O O O O Zr Zr O O O O Zr Ge O O O O Zr Zr O O O O Zr Ge O O O O Zr Zr O O O O Zr Ge O O O O Zr Zr O O O O Zr Ge O O O O Zr Zr O O O O Zr Ge O O O O Zr Zr O O O O Zr Ge O O O O Zr Zr O O O O Zr Ge O O O O Zr Zr O O O O Zr Ge O O O O Zr Zr O O O O Zr Ge O O O O Zr Zr O O O O Zr Ge O O O O Zr Zr O O O O Zr Ge O O O O Zr Zr O O O O Zr Ge O O Er Sb Er Sb Er Sb Er Sb Er Sb Er Sb Er Sb Er Sb Er Sb Er Sb Er Sb Er Sb Er Sb Er Sb Er Sb Er Sb Er Sb Er Sb Er Sb Er Sb", "substrate_atoms": 192, "positions_from_the_learned_potential_A": [[1.16, 1.18, 7.11], [3.84, 3.85, 7.12], [10.01, 2.51, 8.07], [2.5, 0.01, 8.07], [3.5, 1.51, 8.96], [1.5, 3.51, 8.96], [1.07, 1.08, 9.79], [3.94, 3.93, 9.79], [2.5, 2.51, 10.68], [10.02, 0.0, 10.7], [1.08, 3.93, 11.61], [3.93, 1.08, 11.61], [3.49, 3.49, 12.36], [1.52, 1.52, 12.36], [2.5, 0.0, 13.31], [0.0, 2.5, 13.31], [0.99, 4.02, 14.26], [4.02, 0.99, 14.26], [3.57, 3.57, 14.98], [1.44, 1.44, 14.98], [0.0, 0.0, 15.92], [2.5, 2.5, 15.92], [3.57, 1.44, 16.86], [1.44, 3.57, 16.86], [0.99, 0.99, 17.58], [4.02, 4.02, 17.58], [0.0, 2.5, 18.54], [2.5, 0.0, 18.54], [3.49, 1.52, 19.49], [1.52, 3.49, 19.49], [1.07, 1.07, 20.21], [3.94, 3.94, 20.21], [2.5, 2.5, 21.15], [0.0, 0.0, 21.15], [1.09, 3.98, 22.11], [3.96, 1.05, 22.12], [3.52, 3.48, 22.8], [1.49, 1.52, 22.84], [2.4, 9.96, 23.73], [9.95, 2.36, 23.8], [1.2, 3.73, 24.7], [3.76, 1.24, 24.71], [3.73, 3.7, 25.44], [1.33, 1.25, 25.56], [0.02, 9.84, 26.44], [2.58, 2.45, 26.04], [3.52, 1.58, 27.29], [1.68, 3.48, 27.24], [1.16, 6.19, 7.11], [3.84, 8.86, 7.12], [10.01, 7.52, 8.07], [2.5, 5.02, 8.07], [3.5, 6.52, 8.96], [1.5, 8.52, 8.96], [1.07, 6.09, 9.79], [3.94, 8.94, 9.79], [2.5, 7.51, 10.68], [10.02, 5.01, 10.7], [1.08, 8.94, 11.61], [3.93, 6.09, 11.61], [3.49, 8.5, 12.36], [1.52, 6.53, 12.36], [2.5, 5.01, 13.31], [0.0, 7.51, 13.31], [0.99, 9.03, 14.26], [4.02, 5.99, 14.26], [3.57, 8.58, 14.98], [1.44, 6.44, 14.98], [0.0, 5.01, 15.92], [2.5, 7.51, 15.92], [3.57, 6.44, 16.86], [1.44, 8.58, 16.86], [0.99, 5.99, 17.58], [4.02, 9.03, 17.58], [0.0, 7.51, 18.54], [2.5, 5.01, 18.54], [3.49, 6.53, 19.49], [1.52, 8.5, 19.49], [1.07, 6.08, 20.21], [3.94, 8.95, 20.21], [2.5, 7.51, 21.15], [0.0, 5.01, 21.15], [1.06, 8.97, 22.13], [3.93, 6.08, 22.08], [3.47, 8.52, 22.79], [1.54, 6.55, 22.83], [2.57, 5.03, 23.72], [10.0, 7.38, 23.77], [0.92, 8.89, 24.74], [4.22, 6.03, 24.59], [3.44, 8.72, 25.38], [1.59, 6.17, 25.42], [0.21, 4.68, 26.35], [2.55, 7.43, 26.26], [3.78, 6.48, 27.02], [1.33, 8.17, 27.28], [6.17, 1.18, 7.11], [8.85, 3.85, 7.12], [5.0, 2.51, 8.07], [7.51, 0.01, 8.07], [8.51, 1.51, 8.96], [6.51, 3.51, 8.96], [6.08, 1.08, 9.79], [8.94, 3.93, 9.79], [7.51, 2.51, 10.68], [5.01, 0.0, 10.7], [6.09, 3.93, 11.61], [8.94, 1.08, 11.61], [8.5, 3.49, 12.36], [6.53, 1.52, 12.36], [7.51, 0.0, 13.31], [5.01, 2.5, 13.31], [5.99, 4.02, 14.26], [9.03, 0.99, 14.26], [8.58, 3.57, 14.98], [6.44, 1.44, 14.98], [5.01, 0.0, 15.92], [7.51, 2.5, 15.92], [8.58, 1.44, 16.86], [6.44, 3.57, 16.86], [5.99, 0.99, 17.58], [9.03, 4.02, 17.58], [5.01, 2.5, 18.54], [7.51, 0.0, 18.54], [8.5, 1.52, 19.49], [6.53, 3.49, 19.49], [6.08, 1.07, 20.21], [8.95, 3.94, 20.21], [7.51, 2.5, 21.15], [5.01, 0.0, 21.15], [6.08, 3.95, 22.12], [8.94, 1.04, 22.13], [8.51, 3.46, 22.88], [6.54, 1.53, 22.9], [7.46, 9.99, 23.78], [5.04, 2.61, 23.76], [6.14, 4.05, 24.75], [8.98, 0.82, 24.78], [8.77, 3.35, 25.71], [6.35, 1.52, 25.71], [4.81, 0.17, 26.33], [7.52, 2.47, 26.66], [8.54, 1.17, 27.43], [6.56, 3.8, 27.43], [6.17, 6.19, 7.11], [8.85, 8.86, 7.12], [5.0, 7.52, 8.07], [7.51, 5.02, 8.07], [8.51, 6.52, 8.96], [6.51, 8.52, 8.96], [6.08, 6.09, 9.79], [8.94, 8.94, 9.79], [7.51, 7.51, 10.68], [5.01, 5.01, 10.7], [6.09, 8.94, 11.61], [8.94, 6.09, 11.61], [8.5, 8.5, 12.36], [6.53, 6.53, 12.36], [7.51, 5.01, 13.31], [5.01, 7.51, 13.31], [5.99, 9.03, 14.26], [9.03, 5.99, 14.26], [8.58, 8.58, 14.98], [6.44, 6.44, 14.98], [5.01, 5.01, 15.92], [7.51, 7.51, 15.92], [8.58, 6.44, 16.86], [6.44, 8.58, 16.86], [5.99, 5.99, 17.58], [9.03, 9.03, 17.58], [5.01, 7.51, 18.54], [7.51, 5.01, 18.54], [8.5, 6.53, 19.49], [6.53, 8.5, 19.49], [6.08, 6.08, 20.21], [8.95, 8.95, 20.21], [7.51, 7.51, 21.15], [5.01, 5.01, 21.15], [6.08, 8.96, 22.12], [8.95, 6.07, 22.11], [8.48, 8.45, 22.94], [6.55, 6.56, 22.9], [7.56, 5.03, 23.74], [5.01, 7.63, 23.71], [5.95, 9.08, 24.81], [9.15, 5.8, 24.73], [8.61, 8.46, 25.93], [6.71, 6.36, 25.97], [5.09, 5.11, 26.34], [7.89, 7.22, 27.0], [9.4, 6.22, 27.37], [4.99, 8.93, 27.72], [3.56, 5.69, 38.74], [4.56, 8.7, 38.97], [4.57, 8.7, 35.83], [3.56, 5.69, 35.76], [3.56, 5.65, 32.73], [4.56, 8.66, 32.8], [4.43, 8.66, 29.69], [3.65, 5.55, 29.69], [5.56, 1.68, 38.74], [6.57, 4.69, 38.97], [6.57, 4.69, 35.83], [5.57, 1.68, 35.76], [5.54, 1.67, 32.75], [6.59, 4.69, 32.78], [6.56, 4.43, 29.65], [5.57, 1.58, 29.8], [9.57, 3.69, 38.74], [0.56, 6.69, 38.97], [0.56, 6.69, 35.83], [9.57, 3.69, 35.76], [9.61, 3.73, 32.66], [0.57, 6.73, 32.65], [0.57, 6.9, 29.24], [9.61, 3.84, 29.64], [1.56, 9.7, 38.74], [2.56, 2.68, 38.97], [2.56, 2.69, 35.83], [1.56, 9.7, 35.76], [1.5, 9.75, 32.69], [2.55, 2.69, 32.72], [2.62, 2.67, 29.21], [1.4, 9.9, 29.64], [7.57, 7.69, 38.74], [8.57, 0.68, 38.97], [8.57, 0.68, 35.83], [7.57, 7.69, 35.76], [7.6, 7.66, 32.73], [8.54, 0.68, 32.79], [8.56, 0.92, 29.67], [7.51, 7.76, 29.51]], "relaxed_positions_A": [[1.16, 1.18, 7.11], [3.84, 3.85, 7.12], [10.01, 2.51, 8.07], [2.5, 0.01, 8.07], [3.5, 1.51, 8.96], [1.5, 3.51, 8.96], [1.07, 1.08, 9.79], [3.94, 3.93, 9.79], [2.5, 2.51, 10.68], [10.02, 0.0, 10.7], [1.08, 3.93, 11.61], [3.93, 1.08, 11.61], [3.49, 3.49, 12.36], [1.52, 1.52, 12.36], [2.5, 0.0, 13.31], [0.0, 2.5, 13.31], [0.99, 4.02, 14.26], [4.02, 0.99, 14.26], [3.57, 3.57, 14.98], [1.44, 1.44, 14.98], [0.0, 0.0, 15.92], [2.5, 2.5, 15.92], [3.57, 1.44, 16.86], [1.44, 3.57, 16.86], [0.99, 0.99, 17.58], [4.02, 4.02, 17.58], [0.0, 2.5, 18.54], [2.5, 0.0, 18.54], [3.49, 1.52, 19.49], [1.52, 3.49, 19.49], [1.07, 1.07, 20.21], [3.94, 3.94, 20.21], [2.5, 2.5, 21.15], [0.0, 0.0, 21.15], [1.07, 3.97, 22.1], [3.95, 1.09, 22.05], [3.53, 3.51, 22.74], [1.52, 1.53, 22.83], [2.42, 9.96, 23.73], [9.94, 2.4, 23.8], [1.27, 3.69, 24.7], [3.92, 1.11, 24.63], [3.74, 3.63, 25.31], [1.48, 1.19, 25.54], [0.11, 9.81, 26.36], [2.63, 2.45, 26.05], [3.72, 1.64, 27.2], [1.87, 3.53, 27.25], [1.16, 6.19, 7.11], [3.84, 8.86, 7.12], [10.01, 7.52, 8.07], [2.5, 5.02, 8.07], [3.5, 6.52, 8.96], [1.5, 8.52, 8.96], [1.07, 6.09, 9.79], [3.94, 8.94, 9.79], [2.5, 7.51, 10.68], [10.02, 5.01, 10.7], [1.08, 8.94, 11.61], [3.93, 6.09, 11.61], [3.49, 8.5, 12.36], [1.52, 6.53, 12.36], [2.5, 5.01, 13.31], [0.0, 7.51, 13.31], [0.99, 9.03, 14.26], [4.02, 5.99, 14.26], [3.57, 8.58, 14.98], [1.44, 6.44, 14.98], [0.0, 5.01, 15.92], [2.5, 7.51, 15.92], [3.57, 6.44, 16.86], [1.44, 8.58, 16.86], [0.99, 5.99, 17.58], [4.02, 9.03, 17.58], [0.0, 7.51, 18.54], [2.5, 5.01, 18.54], [3.49, 6.53, 19.49], [1.52, 8.5, 19.49], [1.07, 6.08, 20.21], [3.94, 8.95, 20.21], [2.5, 7.51, 21.15], [0.0, 5.01, 21.15], [1.07, 8.97, 22.07], [3.94, 6.09, 22.05], [3.48, 8.54, 22.74], [1.52, 6.54, 22.81], [2.54, 5.02, 23.72], [9.95, 7.38, 23.79], [0.99, 8.84, 24.66], [4.15, 6.04, 24.6], [3.46, 8.64, 25.36], [1.59, 6.15, 25.41], [0.24, 4.61, 26.36], [2.56, 7.4, 26.27], [3.67, 6.39, 27.16], [1.27, 8.15, 27.22], [6.17, 1.18, 7.11], [8.85, 3.85, 7.12], [5.0, 2.51, 8.07], [7.51, 0.01, 8.07], [8.51, 1.51, 8.96], [6.51, 3.51, 8.96], [6.08, 1.08, 9.79], [8.94, 3.93, 9.79], [7.51, 2.51, 10.68], [5.01, 0.0, 10.7], [6.09, 3.93, 11.61], [8.94, 1.08, 11.61], [8.5, 3.49, 12.36], [6.53, 1.52, 12.36], [7.51, 0.0, 13.31], [5.01, 2.5, 13.31], [5.99, 4.02, 14.26], [9.03, 0.99, 14.26], [8.58, 3.57, 14.98], [6.44, 1.44, 14.98], [5.01, 0.0, 15.92], [7.51, 2.5, 15.92], [8.58, 1.44, 16.86], [6.44, 3.57, 16.86], [5.99, 0.99, 17.58], [9.03, 4.02, 17.58], [5.01, 2.5, 18.54], [7.51, 0.0, 18.54], [8.5, 1.52, 19.49], [6.53, 3.49, 19.49], [6.08, 1.07, 20.21], [8.95, 3.94, 20.21], [7.51, 2.5, 21.15], [5.01, 0.0, 21.15], [6.08, 3.95, 22.1], [8.96, 1.08, 22.07], [8.48, 3.47, 22.86], [6.55, 1.5, 22.87], [7.46, 10.0, 23.87], [5.03, 2.58, 23.72], [6.15, 3.92, 24.79], [9.13, 0.74, 24.67], [8.94, 3.22, 25.65], [6.59, 1.25, 25.64], [4.92, 0.13, 26.29], [7.59, 2.39, 26.82], [8.77, 0.95, 27.37], [4.94, 4.27, 28.16], [6.17, 6.19, 7.11], [8.85, 8.86, 7.12], [5.0, 7.52, 8.07], [7.51, 5.02, 8.07], [8.51, 6.52, 8.96], [6.51, 8.52, 8.96], [6.08, 6.09, 9.79], [8.94, 8.94, 9.79], [7.51, 7.51, 10.68], [5.01, 5.01, 10.7], [6.09, 8.94, 11.61], [8.94, 6.09, 11.61], [8.5, 8.5, 12.36], [6.53, 6.53, 12.36], [7.51, 5.01, 13.31], [5.01, 7.51, 13.31], [5.99, 9.03, 14.26], [9.03, 5.99, 14.26], [8.58, 8.58, 14.98], [6.44, 6.44, 14.98], [5.01, 5.01, 15.92], [7.51, 7.51, 15.92], [8.58, 6.44, 16.86], [6.44, 8.58, 16.86], [5.99, 5.99, 17.58], [9.03, 9.03, 17.58], [5.01, 7.51, 18.54], [7.51, 5.01, 18.54], [8.5, 6.53, 19.49], [6.53, 8.5, 19.49], [6.08, 6.08, 20.21], [8.95, 8.95, 20.21], [7.51, 7.51, 21.15], [5.01, 5.01, 21.15], [6.06, 8.94, 22.1], [8.94, 6.08, 22.07], [8.47, 8.46, 22.9], [6.55, 6.54, 22.91], [7.52, 5.0, 23.81], [4.98, 7.61, 23.69], [6.0, 8.93, 24.8], [9.18, 5.72, 24.67], [8.66, 8.37, 25.72], [6.75, 6.16, 25.95], [4.98, 5.07, 26.34], [7.89, 7.21, 26.87], [9.36, 6.22, 27.27], [4.9, 8.82, 27.64], [3.95, 5.67, 38.53], [4.96, 8.68, 38.76], [4.96, 8.68, 35.63], [3.96, 5.67, 35.56], [4.09, 5.62, 32.67], [4.93, 8.67, 32.65], [4.43, 8.78, 29.62], [2.91, 6.04, 29.99], [5.96, 1.67, 38.53], [6.96, 4.67, 38.76], [6.96, 4.67, 35.63], [5.96, 1.67, 35.56], [5.88, 1.65, 32.58], [6.97, 4.68, 32.53], [6.67, 4.27, 29.45], [5.84, 1.45, 29.66], [9.96, 3.67, 38.53], [0.95, 6.67, 38.76], [0.95, 6.67, 35.63], [9.97, 3.67, 35.56], [9.98, 3.67, 32.44], [1.03, 6.68, 32.28], [0.35, 7.14, 29.03], [9.68, 3.86, 29.44], [1.95, 9.68, 38.53], [2.95, 2.67, 38.76], [2.96, 2.67, 35.63], [1.95, 9.68, 35.56], [1.85, 9.81, 32.5], [2.94, 2.71, 32.52], [3.11, 2.95, 29.05], [1.62, 10.11, 29.51], [7.96, 7.68, 38.53], [8.96, 0.66, 38.76], [8.97, 0.66, 35.63], [7.96, 7.68, 35.56], [7.87, 7.7, 32.54], [8.88, 0.65, 32.62], [8.82, 0.93, 29.55], [7.33, 7.67, 29.37]], "largest_force_eV_per_A": 0.057}, "notes_on_the_results": {"warnings": ["ErSb has few states at its Fermi level, which its faces, strain or doping can therefore move, and it's calculated without spin–orbit coupling. On this k-mesh its slab shows a gap of 0.20 eV, within which that level is unsure, and the standard errors allow half of it.", "The joined cell has rearranged, moving an atom of O in Zr₃GeO₈ by 1.9 Å and an atom of Sb in ErSb by 1.2 Å, and another search could end elsewhere.", "The crystals have begun to react or mix, and the values include that. These atoms have lost at least half of their shortest bonds to their own crystal, and are bonded to the other: 2 O of Zr₃GeO₈ (from Ge to Er)."]}, "run_times": ["structure search with the learned potential PET-MAD and D3 (232 atoms): 613 s on 16 vCPUs (Intel Xeon).", "r²SCAN+rVV10 potentials and edges of a bulk crystal in our DFT code (12 atoms): 9 s on 16 vCPUs (Intel Xeon).", "HSE06 band edges of a bulk crystal in our DFT code (12 atoms): 13 s on 16 vCPUs (AMD EPYC).", "r²SCAN+rVV10 relaxation of a slab in our DFT code, 5 runs (40 to 232 atoms): 30 to 3,912 s each on 16 vCPUs (Intel Xeon).", "r²SCAN+rVV10 single point of a slab in our DFT code, 2 runs (232 atoms): 377 to 545 s each on 60 vCPUs (Intel Xeon).", "r²SCAN+rVV10 single point of a slab in our DFT code, 3 runs (40 to 192 atoms): 33 to 684 s each on 16 vCPUs (Intel Xeon)."]}